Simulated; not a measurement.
{"formula": "Ba2AgSb2", "space_group": "C2/m", "property": "plasma frequency and Fermi velocity", "method": {"name": "r²SCAN+rVV10", "program": "The DFT code and BoltzTraP2 26.3.1", "known_error": "In our tests on 28 metals, its plasma frequencies missed the measured ones by 13% in the median and were mostly too high, most of all in the magnets Fe and FeSn, at 1.7 and 2.6 times the measured."}, "caution": "Some of these results are doubtful; see the notes after them.", "structure": {"cell": {"a": 12.564, "b": 4.805, "c": 12.308, "beta": 111.42}, "sites": [["Ba", "4i", 0.08, 0, 0.4054], ["Ba", "4i", 0.3088, 0, 0.8532], ["Ag", "4i", 0.4177, 0, 0.1796], ["Sb", "4i", 0.0513, 0, 0.9136], ["Sb", "4i", 0.3392, 0, 0.3602]], "relaxed_in": "r²SCAN+rVV10", "starting_structure": "a guess, made by putting other elements into a known structure and scaling its cell"}, "values": {"plasma_frequency_eV": null, "rms_fermi_velocity_1e5_m_per_s": null, "resistivity_times_mean_free_path_1e-16_ohm_m2": null}, "ground_state": {"method": "r²SCAN+rVV10", "program": "dft", "energy_above_hull_meV_per_atom": 51, "magnetic_order": "none"}, "notes_on_the_results": {"notes": ["BoltzTraP2 interpolated the bands from 481 irreducible k-points. The sums over the Fermi surface are at 300 K, without spin–orbit coupling. The plasma frequency is Drude's, unscreened. All electrons are taken to have one mean free path λ, which isn't calculated. Correlations that make electrons heavier are left out. The figures below failed a check, so they are only a guide, and aren't given as values.", "The plasma frequency is 0.27 eV along b, 0.19 at 14° from [10−1] and 0.13 at 13° from [101], with a root mean square of 0.21. The root-mean-square velocity is 2.42 × 10⁵ m/s. On their own k-mesh, these sums have 0.010 states per eV and atom at the Fermi level.", "The resistivity times λ is 2100 × 10⁻¹⁶ Ω m² along b, 3000 at 13° from [10−1] and 5800 at 11° from [101], with a harmonic mean of 3000. A product of over 999 isn't given as a value, since it is only rough, and the k-mesh's noise can make it far too low.", "With under 0.02 states per eV and atom at the Fermi level the sums are unsure, since the k-meshes may miss or misjudge such small pockets of carriers. The valence and conduction bands overlap by next to nothing, if at all, so the number of carriers depends strongly on the temperature.", "A plasma frequency under 0.2 eV may be mostly the k-mesh's noise.", "The remaining notes are on the crystal's structure and ground state.", "The ground state's bands, in r²SCAN+rVV10, touch or overlap only slightly, and that functional can close a real gap."]}, "run_times": {"this_property": ["r²SCAN+rVV10 single point with band energies, 5 runs (10 atoms, 128 k-points): from 13 s (bands at 69 k-points) to 28 s (bands at 481 k-points) on 16 vCPUs (AMD EPYC), summing to 1.9 min.", "BoltzTraP2, band interpolation and Boltzmann transport, 3 runs (10 atoms, 3 bands): from 3 s (69 irreducible k-points) to 4 s (481 irreducible k-points) on 4 vCPUs (AMD EPYC), summing to 10 s.", "Together these used 31 vCPU-minutes."]}}